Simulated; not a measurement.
{"formula": "Ac2FeN3", "space_group": "Immm", "property": "orbital make-up of the electronic states", "method": {"name": "r²SCAN, with Löwdin's projections of the states", "program": "our DFT code", "known_error": "In our tests on 61 crystals, our DFT code and VASP agreed within 0.05 eV on a centre and 1 point on a share nine times in ten, but another choice of orbitals often changes a share by 10 to 60% of itself, and typically moves a centre by 0.1 eV, or by 0.3 for an early metal's d and 0.7 for a metal's p."}, "notes": ["Our DFT code projects the states on free atoms' orbitals, made orthogonal by Löwdin's method, and our own script averages over energy, so counts and shares are approximate.", "A shell's centre is the mean energy of the middle 80% of its filled states, over all its element's atoms, and its marks are the means around their 10% and 90% points. Its count includes its share of the bonds, so a formally empty shell has one too.", "What a shell has below the lowest energy that is counted, as in the 2s bands of N, O and F, is left out, so its count can be short.", "Energies are from the valence-band top, and states are counted down to −12 eV. A shell may have gaps between its marks, so its centre is a mean and needn't be a level. Weight in a distant band can pull a mark far out, and the centre too.", "The shares of the highest filled and the lowest empty state are means over any states that are degenerate with them. Those within 0.3 eV can differ, since a flatter band nearby can outweigh that state.", "The rest of the states lies in shells that aren't named, such as most elements' outer s, or in no orbital, as between the atoms. Most metals' empty p shells aren't projected on, so their neighbours' counts and shares take in part of that weight.", "The d shell of Ac is wide enough to take in part of the neighbours' states, so its weight in the filled states can be too high.", "The f shell of Ac is empty in the free atom, so its count is mixed in from other states, and its weight in the filled states depends much on the projection.", "r²SCAN puts the empty f levels of Ac too low, so their share of the lowest empty states can be too high.", "The values leave out spin–orbit coupling.", "The remaining notes are on the crystal's structure and ground state.", "r²SCAN can choose the wrong magnetic order, or give one to a crystal that really has none."], "caution": "The crystal's structure or ground state is in some doubt; see the notes after the results.", "values": {"filled_shells": {"Fe 3d": {"electrons_per_atom": 6.2, "centre_eV": -3.07, "lower_mark_eV": -4.8, "upper_mark_eV": -1.0}, "Ac 6d": {"electrons_per_atom": 1.4, "centre_eV": -2.25, "lower_mark_eV": -5.4, "upper_mark_eV": -0.7}, "Ac 5f": {"electrons_per_atom": 0.4, "centre_eV": -2.09, "lower_mark_eV": -7.5, "upper_mark_eV": -0.4}, "N 2p": {"electrons_per_atom": 3.9, "centre_eV": -2.09, "lower_mark_eV": -4.3, "upper_mark_eV": -0.5}}, "shares_within_0.3_eV_of_the_valence_band_top_percent": {"N 2p": 76, "Ac 5f": 7, "Ac 6d": 7, "Fe 3d": 6, "the rest": 4}, "shares_within_0.3_eV_of_the_conduction_band_bottom_percent": {"Ac 6d": 50, "N 2p": 21, "Ac 5f": 11, "Fe 3d": 11, "the rest": 7}, "shares_of_the_highest_filled_state_percent": {"N 2p": 90, "Ac 5f": 3, "Ac 6d": 2, "the rest": 5}, "shares_of_the_lowest_empty_state_percent": {"Ac 6d": 51, "N 2p": 30, "Ac 5f": 12, "the rest": 7}}, "structure": {"cell": {"a": 3.858, "b": 3.91, "c": 13.069}, "sites": [["Fe", "2a", 0, 0, 0], ["Ac", "4i", 0, 0, 0.3546], ["N", "2d", 0.5, 0, 0.5], ["N", "4i", 0, 0, 0.152]], "relaxed_in": "r²SCAN", "starting_structure": "a guess, made by putting other elements into another crystal's structure, and relaxing or resizing it with learned potentials"}, "ground_state": {"method": "r²SCAN", "program": "our DFT code", "energy_above_hull_meV_per_atom": 33, "magnetic_order": "antiferromagnetic"}, "notes_on_the_results": {"notes": ["The remaining notes are on the crystal's structure and ground state.", "Without a U, the gap in r²SCAN of a compound with moments on an open d shell can be several times too narrow."]}, "run_times": {"this_property": ["Our DFT code, r²SCAN single point with density of states (12 atoms, 6×6×6 k-mesh, 1,210-point k-mesh for the density of states, spin-polarised): 2.1 min on 16 vCPUs (Intel Xeon)."]}}